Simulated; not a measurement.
{"property": "local vibrational modes of a defect", "host": "α-quartz SiO₂", "formula": "SiO2", "defect": "C on a site of O paired with C on a site of Si", "symbol": "C_O–C_Si", "charge": "+1", "space_group_of_the_host": "P3_221", "series": ["Local modes of C on a site of O paired with another defect, in α-quartz SiO₂", "Local modes of C_O–C_Si in α-quartz SiO₂, by charge", "Local modes of C_O–C_Si(+1) across hosts"], "method": "Every value is calculated by DFT, and not measured, in the plane-wave PAW program VASP 6.6.1, and is in the meta-GGA r²SCAN unless it's under another method's name. The cell has 72 sites, on the lattice of r²SCAN in our DFT code, with one mean-value k-point, a cutoff of 500 eV and the PAW files C_GW_new, O_GW_new and Si. Its charge has a uniform background, and its forces no correction for that. Each run began with a rough one in PBEsol, from neutral atoms, whose mismatch in charge can set off a BRMIX warning there. The form and spin that it starts from were the lowest at this charge in HSE06, in a search of many sites, shapes and spins in our DFT code, on an earlier build, in which this charge is stable for some Fermi levels. That leaves out states whose carrier spreads into the host's bands. Such a search misses a lower form in about 4% of cases. r²SCAN relaxed that start, and moved each light atom (C#1 and C#2) by ±0.02 Å along three axes. The other force constants began as the perfect supercell's in r²SCAN, with guessed springs for new bonds. Those that a local mode needs were then calculated, by further moves along it, until at least 95% of it lay along calculated moves. That analysis is by our own code. To compare methods, the screened hybrid HSE06 and the GGAs PBEsol and RPBE were each set to relax the defect in that cell, and to move it there along the highest of those modes, up to three (only the highest of a degenerate set), allowing for a small change in their shape. All keep that one lattice. Each method's own would change its values. There is no dispersion term, spin–orbit coupling, temperature or zero-point expansion of the lattice.", "lab_check": "For modes of heavier atoms, r²SCAN passed a check against 45 measured lines in semiconductors, with none in an oxide. It found no mode for one. Its harmonic values of the rest were 2.0% off on average and 9% at worst, and its changes between defects in one host were 8% off, with the right sign in 269 of the 270 that were over 3%. HSE06 was about 2% off, and PBEsol and RPBE 3 to 4% too low. Over both H and heavier atoms, 45 isotope shifts were 4.6% off. Most of the measured lines were read in abstracts, reviews and tables, and no mode in a gap of the host's bands was among them.", "known_error": "In 95 defects in oxides, nitrides and other crystals with wide gaps, a cell of about twice this size changed local modes by 0.5% on average and 2.6% at most, but for one that relaxed otherwise. A 2×2×2 k-mesh changed those of about 120 defects by 0.2% on average and 3% at most. Harder PAW files at 950 eV changed 115 defects' modes by 0.5% on average and 7% at most. Moving every atom changed three defects' by at most 0.2%. A mode near a band's edge can count as local in one cell and not in another, and one can be missed if it's weakly localised, above all in a gap, or if it lies mostly on a displaced neighbour. Under 1,000 cm⁻¹ HSE06's values, which come from its forces, are now and then rough. ", "definitions": "A local mode here lies outside the perfect crystal's phonon bands (over 1% above their top, or in a gap and 2.5% clear of them), and has at least 30% of its kinetic energy on the light atoms and their neighbours. The defect's other atoms may have modes of their own, which are given apart, and only where they were calculated and lie over 2% above the bands. The point group is that of the atoms within about 3 Å of the defect, to 0.05 Å. Modes that it makes degenerate are given as one, at their mean, since the cell's shape and its k-points can split them, and can lower the point group too. Wavenumbers are harmonic unless they're called anharmonic, and are for each element's commonest isotope. Whether a mode shows in infrared absorption or Raman scattering isn't calculated. A light atom's force constants and own wavenumbers are with every other atom held, along its three principal axes, and aren't lines of a spectrum. Its quartiles are those of the wavenumbers among which its kinetic energy along that axis is shared once all atoms move. Inside the host's bands these are rough, since they rest mostly on the perfect crystal's force constants, and are no sharp lines. A small v is a vacancy.", "structure_in_r²SCAN": {"shape": "One C lies 0.50 Å from a 4-fold site of Si, with 2 O at 1.28 Å and 1 C at 1.46 Å. One C lies 0.99 Å from a 4-fold site of Si, with 1 O at 1.35 Å, 1 C at 1.46 Å and 1 Si at 1.94 Å. A 2-fold site of O is empty, 1.85 Å from the C and 1.27 Å from the C. Those two atoms are 1.46 Å apart.", "point_group": "C1", "atoms_Å": {"C#1": "0.000 0.000 0.000", "C#2": "0.293 -0.245 1.409", "O#3": "-0.664 1.069 -0.237", "O#4": "0.282 -0.809 -0.953", "O#5": "-0.832 -0.243 2.148", "Si#6": "2.021 -0.325 2.276", "O#7": "3.179 -0.396 1.162", "O#8": "5.850 -0.033 1.438"}, "largest_force_left_eV/Å": 0.004}, "electrons_in_r²SCAN": {"net_spin_μB": 1, "moments_in_the_atoms'_spheres_μB": {"C#2": 0.38, "O#5": 0.14}, "least_gap_within_one_spin_at_the_k_point_eV": 2.56, "energies_of_other_net_spins_above_it_unrelaxed_eV": {"3 μB": 4.5}}, "top_of_the_host's_phonon_bands_in_r²SCAN": "1226 cm⁻¹, from the force constants of a perfect cell of 144 sites. Those lack the long-range field of the longest longitudinal optical waves, which may lie higher, or in a gap. Without that field a gap among the optical bands can also close, and a mode in it then isn't listed.", "local_modes": [{"r²SCAN_wavenumber_cm⁻¹": 1500, "degeneracy": 1, "lies": "22% above the host's phonon bands", "shares_of_its_kinetic_energy": {"C#1": 0.64, "O#3": 0.18, "O#4": 0.13}, "moves_for_a_longest_of_1": {"C#1": "0.49 -0.84 -0.23", "O#3": "-0.25 0.37 -0.12", "O#4": "-0.12 0.27 0.26", "O#5": "-0.05 0.00 0.04"}, "changes_of_bonds_with_those_moves": {"C#1–O#3": 1.38, "C#1–O#4": -1.2}, "direction_of_C#1's_move": "77° from the c axis", "isotopes_in_r²SCAN": [{"change": "¹³C in place of ¹²C at C#1 and C#2", "wavenumber_cm⁻¹": 1463, "shift_cm⁻¹": -37.0}], "by_method_cm⁻¹": {"r²SCAN": 1500, "HSE06": 1559, "PBEsol": 1482, "RPBE": 1447}, "methods'_range_as_%_of_their_mean": 7.5}, {"r²SCAN_wavenumber_cm⁻¹": 1470, "degeneracy": 1, "lies": "20% above the host's phonon bands", "motion": "It's shared by C#1 and C#2.", "shares_of_its_kinetic_energy": {"C#1": 0.5, "C#2": 0.17, "O#4": 0.14, "O#3": 0.1, "O#5": 0.07}, "moves_for_a_longest_of_1": {"C#1": "-0.21 0.09 -0.97", "C#2": "-0.24 -0.04 0.52", "O#3": "0.20 -0.28 0.16", "O#4": "-0.09 0.27 0.36", "O#5": "0.29 0.00 -0.14", "O#7": "-0.05 0.00 0.03"}, "changes_of_bonds_with_those_moves": {"C#1–O#3": -0.73, "C#1–O#4": -1.08, "C#1–C#2": 1.46, "C#2–O#5": -0.81}, "direction_of_C#1's_move": "13° from the c axis", "isotopes_in_r²SCAN": [{"change": "¹³C in place of ¹²C at C#1 and C#2", "wavenumber_cm⁻¹": 1433, "shift_cm⁻¹": -37.4}], "by_method_cm⁻¹": {"r²SCAN": 1470, "HSE06": 1517, "PBEsol": 1464, "RPBE": 1427}, "methods'_range_as_%_of_their_mean": 6.1}, {"r²SCAN_wavenumber_cm⁻¹": 1279, "degeneracy": 1, "lies": "4% above the host's phonon bands, but so near them that the longest longitudinal optical waves, which the cell lacks, may reach it", "shares_of_its_kinetic_energy": {"O#5": 0.37, "C#2": 0.33, "C#1": 0.09, "O#3": 0.03, "O#4": 0.03}, "moves_for_a_longest_of_1": {"C#1": "-0.17 0.12 -0.46", "C#2": "0.89 -0.06 -0.46", "O#3": "0.14 -0.22 0.10", "O#4": "-0.02 0.16 0.23", "O#5": "-0.79 0.04 0.46", "O#8": "-0.04 0.00 -0.03"}, "changes_of_bonds_with_those_moves": {"C#1–O#3": -0.55, "C#1–O#4": -0.5, "C#1–C#2": 0.25, "C#2–O#5": 1.9, "C#2–Si#6": -0.63}, "direction_of_C#2's_move": "63° from the c axis", "isotopes_in_r²SCAN": [{"change": "¹³C in place of ¹²C at C#1 and C#2", "wavenumber_cm⁻¹": 1259, "shift_cm⁻¹": -19.6}, {"change": "¹⁸O in place of ¹⁶O at O#5", "wavenumber_cm⁻¹": 1253, "shift_cm⁻¹": -25.7}], "by_method_cm⁻¹": {"r²SCAN": 1279, "HSE06": 1329, "PBEsol": 1287, "RPBE": 1249}, "methods'_range_as_%_of_their_mean": 6.2}], "light_atoms_in_r²SCAN": [{"atom": "C#1", "neighbours_Å": {"O#3": 1.281, "O#4": 1.282, "C#2": 1.46}, "principal_axes": [{"axis": "-0.48 0.81 0.35", "force_constant_eV/Å²": 69.5, "own_wavenumber_cm⁻¹": 1255, "quartiles_cm⁻¹": [710, 1500, 1500]}, {"axis": "-0.28 0.23 -0.93", "force_constant_eV/Å²": 63.5, "own_wavenumber_cm⁻¹": 1199, "quartiles_cm⁻¹": [770, 1280, 1470]}, {"axis": "0.83 0.54 -0.12", "force_constant_eV/Å²": 19.4, "own_wavenumber_cm⁻¹": 662, "quartiles_cm⁻¹": [580, 670, 770]}]}, {"atom": "C#2", "neighbours_Å": {"O#5": 1.346, "C#1": 1.46, "Si#6": 1.935}, "principal_axes": [{"axis": "-0.56 -0.03 0.82", "force_constant_eV/Å²": 47.9, "own_wavenumber_cm⁻¹": 1042, "quartiles_cm⁻¹": [690, 1110, 1280]}, {"axis": "0.81 -0.24 0.54", "force_constant_eV/Å²": 39.9, "own_wavenumber_cm⁻¹": 951, "quartiles_cm⁻¹": [690, 1080, 1120]}, {"axis": "-0.18 -0.97 -0.16", "force_constant_eV/Å²": 9.15, "own_wavenumber_cm⁻¹": 455, "quartiles_cm⁻¹": [330, 400, 500]}]}], "bonds_by_method_Å": {"mean from C#1 to O#3 and O#4": {"r²SCAN": 1.281, "HSE06": 1.273, "PBEsol": 1.289, "RPBE": 1.295}, "C#2–O#5": {"r²SCAN": 1.346, "HSE06": 1.336, "PBEsol": 1.335, "RPBE": 1.35}}, "host_crystal": {"primitive_cell_Å": ["4.9192 0.0000 0.0000", "-2.4596 4.2602 0.0000", "0.0000 0.0000 5.4160"], "supercell_matrices": {"72 sites": [[-1, -2, -1], [1, 2, -1], [2, 0, -1]]}}, "run_times": ["r²SCAN relaxation, force constants and local modes, in VASP, in the small cell (72 atoms): 5,835 s on 16 vCPUs (Intel Xeon).", "HSE06 relaxation and displacements, in VASP, in the small cell (72 atoms): 6,127 s on 32 vCPUs (AMD EPYC).", "PBEsol relaxation and displacements, in VASP, in the small cell (72 atoms): 1,272 s on 16 vCPUs (AMD EPYC).", "RPBE relaxation and displacements, in VASP, in the small cell (72 atoms): 1,615 s on 16 vCPUs (AMD EPYC).", "r²SCAN single point at another spin, in VASP, in the small cell (72 atoms): 127 s on 16 vCPUs (AMD EPYC)."]}